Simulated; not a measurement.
{"series": "Core-level shifts of N in bixbyite In₂O₃", "what_changes": "its site, its partner and the charge", "about": "These values are gathered from the members' own records, and the series may have further members that aren't given here. A pair of members is compared in the methods that have both. The methods disagree on it if two put it in opposite orders, each by more than any stated margin, and it's otherwise too close to tell if one is within that margin. Signs are counted likewise. A percentage is null where the mean size is within the margin. Agreement between methods doesn't show that they're right.", "quantities": [{"quantity": "its N 1s shift, against the line of N_O(-1) in the same crystal, in eV", "methods_and_checks": ["Each is a ΔSCF shift in VASP, with a whole core hole, on r²SCAN's structure in a cell of 160 sites, and is positive for a higher binding energy. A small v is a vacancy. This method missed its lab check: r²SCAN's shifts of hosts' atoms were a mean 56% off those measured for the same bonds at surfaces, at interfaces and in films, mostly too large at charged defects and too small at neutral ones, and its shifts of guests were 89% off. That of Si–H in silicon had the wrong sign, and no metal's line was checked."], "members": [{"member": "Al_In–N_O(+1)", "note": "The N has 1 O at 1.60 Å, 1 Al at 1.93 Å and 2 In at 2.30 Å. The site of In that holds Al is of kind 2 of 2, which has 6 O at 2.13 to 2.23 Å in the perfect crystal.", "r²SCAN": 2.79, "HSE06": 2.83, "PBEsol": 2.57}, {"member": "C_O–N_O(+3)", "note": "The N has 1 C at 1.29 Å and 3 In at 2.22 to 2.42 Å.", "r²SCAN": 3.47, "HSE06": 3.46, "PBEsol": 3.15}, {"member": "F_O–N_O(0)", "note": "The N has 4 In at 2.12 to 2.17 Å.", "r²SCAN": 0.67, "HSE06": 0.69, "PBEsol": 0.63}, {"member": "Ga_In–N_O(+1)", "note": "The N has 1 O at 1.56 Å, 1 Ga at 1.92 Å and 2 In at 2.36 to 2.38 Å. The site of In that holds Ga is of kind 2 of 2, which has 6 O at 2.13 to 2.23 Å in the perfect crystal.", "r²SCAN": 3.04, "HSE06": 3.07, "PBEsol": 2.82}, {"member": "Ga_In–N_O(-1)", "note": "The N has 1 Ga at 1.98 Å and 3 In at 2.11 to 2.17 Å. The site of In that holds Ga is of kind 1 of 2, which has 6 O at 2.18 Å in the perfect crystal.", "r²SCAN": 0.01, "HSE06": 0.01, "PBEsol": 0.01}, {"member": "Ge_In–N_O(0)", "note": "The N has 1 Ge at 1.92 Å and 3 In at 2.15 to 2.20 Å. The site of In that holds Ge is of kind 1 of 2, which has 6 O at 2.18 Å in the perfect crystal.", "r²SCAN": 0.72, "HSE06": 0.74, "PBEsol": 0.67}, {"member": "Hf_In–N_O(0)", "note": "The N has 1 Hf at 2.07 Å and 3 In at 2.13 to 2.20 Å. The site of In that holds Hf is of kind 2 of 2, which has 6 O at 2.13 to 2.23 Å in the perfect crystal.", "r²SCAN": 0.42, "HSE06": 0.42, "PBEsol": 0.36}, {"member": "Mo_In–N_O(+2)", "note": "The N has 1 Mo at 1.75 Å and 3 In at 2.36 to 2.45 Å. The site of In that holds Mo is of kind 2 of 2, which has 6 O at 2.13 to 2.23 Å in the perfect crystal.", "r²SCAN": 2.64, "HSE06": 2.79, "PBEsol": 2.34}, {"member": "N_O–H_i(0)", "note": "The N has 1 H at 1.03 Å, 4 In at 2.16 to 2.49 Å and 1 O at 2.79 Å.", "r²SCAN": 1.56, "HSE06": 1.55, "PBEsol": 1.35}, {"member": "N_O–Si_In(0)", "note": "The N has 1 Si at 1.72 Å and 3 In at 2.20 to 2.22 Å. The site of In that holds Si is of kind 2 of 2, which has 6 O at 2.13 to 2.23 Å in the perfect crystal.", "r²SCAN": 0.75, "HSE06": 0.75, "PBEsol": 0.64}, {"member": "N_O–Sn_In(0)", "note": "The N has 1 Sn at 2.07 Å and 3 In at 2.12 to 2.19 Å. The site of In that holds Sn is of kind 1 of 2, which has 6 O at 2.18 Å in the perfect crystal.", "r²SCAN": 0.72, "HSE06": 0.74, "PBEsol": 0.66}, {"member": "N_O–Ti_In(+2)", "note": "The N has 1 O at 1.51 Å, 1 Ti at 1.93 Å and 2 In at 2.36 Å. The site of In that holds Ti is of kind 2 of 2, which has 6 O at 2.13 to 2.23 Å in the perfect crystal.", "r²SCAN": 3.64, "HSE06": 3.69, "PBEsol": 3.36}, {"member": "N_O–Ti_In(0)", "note": "The N has 1 Ti at 1.86 Å and 3 In at 2.22 to 2.25 Å. The site of In that holds Ti is of kind 2 of 2, which has 6 O at 2.13 to 2.23 Å in the perfect crystal.", "r²SCAN": 0.64, "HSE06": 0.66, "PBEsol": 0.55}, {"member": "N_O–W_In(+2)", "note": "The N has 1 W at 1.80 Å and 3 In at 2.32 to 2.39 Å. The site of In that holds W is of kind 2 of 2, which has 6 O at 2.13 to 2.23 Å in the perfect crystal.", "r²SCAN": 2.38, "HSE06": 2.47, "PBEsol": 2.12}, {"member": "N_O–Zr_In(0)", "note": "The N has 1 Zr at 2.07 Å and 3 In at 2.13 to 2.21 Å. The site of In that holds Zr is of kind 2 of 2, which has 6 O at 2.13 to 2.23 Å in the perfect crystal.", "r²SCAN": 0.45, "HSE06": 0.45, "PBEsol": 0.39}, {"member": "N_O–v_O(+1)", "note": "The N has 4 In at 2.10 to 2.23 Å.", "r²SCAN": 1.35, "HSE06": 1.38, "PBEsol": 1.25}], "agreement": {"margin": 0.1, "all methods": {"on_each_member's_sign": {"agree": 15, "disagree": 0, "too_close_to_tell": 1}, "on_each_pair's_order": {"agree": 107, "disagree": 0, "too_close_to_tell": 13}}, "HSE06 against r²SCAN": {"on_each_member's_sign": {"agree": 15, "disagree": 0, "too_close_to_tell": 1}, "on_each_pair's_order": {"agree": 108, "disagree": 0, "too_close_to_tell": 12}, "mean_difference": 0.0281, "mean_absolute_difference_as_percent_of_the_mean_size": 1.9, "mean_absolute_difference_in_changes_between_members_as_percent_of_their_mean_size": 3.0}, "PBEsol against r²SCAN": {"on_each_member's_sign": {"agree": 15, "disagree": 0, "too_close_to_tell": 1}, "on_each_pair's_order": {"agree": 108, "disagree": 0, "too_close_to_tell": 12}, "mean_difference": -0.149, "mean_absolute_difference_as_percent_of_the_mean_size": 9.4, "mean_absolute_difference_in_changes_between_members_as_percent_of_their_mean_size": 8.9}}}]}